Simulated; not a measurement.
{"formula": "Al7S10", "space_group": "R32", "property": "elastic stiffness", "method": {"name": "r²SCAN, from the stresses under strains of about 1% with the atoms relaxed, at 0 K", "program": "dft", "known_error": "In our tests of r²SCAN on semiconductors and insulators without moments, the bulk modulus was typically 6% from the measured one (167 crystals), and the shear modulus 4%, mostly too high (57)."}, "notes": ["The constants are the independent ones, in Voigt's notation, with x along a and y in the plane of a and b.", "The first three moduli are a polycrystal's, as Hill's means of Reuss's and Voigt's bounds, and they give the sound speeds and the Debye temperature. The hydrostatic bulk modulus is a single crystal's, in the limit of zero pressure. The minimum conductivity is Cahill's estimate of what vibrations alone would carry in the same solid fully disordered, at high temperature, and isn't the crystal's.", "An elastically stable crystal can still have unstable vibrations.", "The remaining notes are on the crystal's structure and ground state.", "The gap in r²SCAN is typically 20 to 30% too narrow, by our tests."], "values": {"bulk_modulus_GPa": 25.6, "shear_modulus_GPa": 21.5, "young_modulus_GPa": 50.4, "poisson_ratio": 0.17, "elastically_stable": true, "elastic_constants_GPa": {"C11": 48.9, "C12": 9.7, "C13": 10.7, "C33": 74.8, "C44": 21.1, "C14": -2.1}, "density_g_per_cm3": 2.19, "hydrostatic_bulk_modulus_GPa": 25.2, "bulk_modulus_bounds_GPa": [25.2, 26.1], "shear_modulus_bounds_GPa": [21.2, 21.8], "universal_anisotropy_index": 0.18, "bulk_over_shear_modulus": 1.19, "young_moduli_along_x_y_z_GPa": [45.7, 45.7, 70.9], "linear_compressibilities_along_x_y_z_per_TPa": [15.4, 15.4, 8.95], "longitudinal_sound_speed_km_per_s": 4.98, "transverse_sound_speed_km_per_s": 3.13, "mean_sound_speed_km_per_s": 3.45, "debye_temperature_K": 362, "minimum_lattice_thermal_conductivity_W_per_m_K": 0.78}, "structure": {"cell": {"a": 12.859, "c": 16.184}, "sites": [["Al", "6c", 0, 0, 0.0795], ["Al", "18f", 0.0087, 0.5931, 0.7491], ["Al", "18f", 0.0771, 0.8832, 0.273], ["S", "6c", 0, 0, 0.3213], ["S", "9d", 0.4255, 0, 0], ["S", "9e", 0.8112, 0, 0.5], ["S", "18f", 0.0325, 0.5694, 0.387], ["S", "18f", 0.0694, 0.1884, 0.135]], "relaxed_in": "r²SCAN", "starting_structure": "a guess, made by putting other elements into another crystal's structure, and relaxing or resizing it with learned potentials"}, "ground_state": {"method": "r²SCAN", "program": "dft", "energy_above_hull_meV_per_atom": 10, "magnetic_order": "none"}, "run_times": {"this_property": ["r²SCAN relaxation in a fixed cell for the elastic constants, 5 runs (34 atoms, 32 k-points): from 14 s (3 steps) to 53 s (5 steps) on 16 vCPUs (AMD EPYC), summing to 3.4 min."]}}